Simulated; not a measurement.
{"material": "F-43m BN(100) on Fm-3m Ba₂MgWO₆(100)", "family": "junctions of semiconductors and insulators", "design": {"substrate": "Ba2MgWO6", "film": "BN F-43m", "fit": 1}, "method": "One abrupt interface between two stoichiometric slabs in vacuum, at 0 K, with the film strained to the substrate. Indices are on the axes of each space group's standard setting. Each crystal was relaxed beforehand in r²SCAN+rVV10 in VASP. The learned potential PET-MAD ranked its faces and endings, and with D3 chose the arrangement, and but for magnetic metals and some other magnets set the film's thinning and inner displacements and each slab's far face, which DFT holds as they are. r²SCAN+rVV10 in our DFT code (PAW, 480 eV, dipole correction) relaxed up to 6 Å on each side of the interface, and the same atoms of each slab alone, for up to three pairs of endings. The values are those of the pair with the highest work of separation less the cost of its two cuts, which is the potential's less what the bare slabs gain in DFT. Band edges are those of the unstrained bulk crystals in HSE06, plus any spin–orbit shift from r²SCAN in VASP, lined up by the atoms' potentials in each slab's middle, and followed to the interface along any field there.", "check_against_measurements": {"summary": "The valence offsets were compared with published measurements on 103 pairs, whatever face was measured, and the conduction offsets on 40, many of them derived from measured gaps. They were 0.91 and 0.93 eV off (root mean square). Half of the valence offsets were within 0.38 eV, but 19 missed by over 1 eV, and the worst by 3.9 eV. Sorted afterwards, those with a face that is said to be made neutral by a partly filled plane, or with a warning of a field, did no better than predicting no change, and those with a gap of over 6 eV were about 1.2 eV off. The work and the dipole are unchecked. About a fifth of the library was added after this comparison: most of its magnets, ordered alloys and semimetals, every crystal of over 24 atoms, and those with Pr, Nd or a noble gas.", "properties": {"valence offset": {"bar": "missed, with a mean error in a change of 0.92 eV, against a bar of 0.35 and 1.76 for predicting no change", "least_change_taken_as_resolved": "0.95 eV"}, "conduction offset": {"bar": "missed, with a mean error in a change of 0.70 eV, against a bar of 0.35 and 1.42 for predicting no change", "least_change_taken_as_resolved": "0.95 eV"}}}, "known_limit": "Our DFT code often warns that a k-mesh, which is shifted off Γ, lacks the crystal's symmetry. For 107 bulk crystals with that warning, the HSE06 gaps were within 0.1 eV of VASP's. Its effect on the slabs is untested.", "warnings": ["Nothing tests how far the two crystals would react in time, or whether this interface could be grown. Other faces, endings or oxygen contents can give very different values."], "caution": "Some of these results are doubtful; see the notes after them.", "substrate": {"formula": "Ba2MgWO6", "space_group": "Fm-3m", "lattice_lengths_A": [8.076, 8.076, 8.076], "face": "(100)", "cells_in_the_ending": 1, "outer_planes_before_relaxing": "MgWO₄, Ba₂O₂ at 2.0 Å", "on_the_relaxed_bare_face": "each element's outermost atom lies at a depth of 0.0 Å for O, 0.0 Å for Mg, 0.2 Å for W and 2.0 Å for Ba", "hse06_gap_eV": 4.29, "r2scan_rvv10_gap_without_spin_orbit_coupling_eV": 3.31, "spin_orbit_coupling_included": true, "bare_ionisation_energy_eV": 7.36, "bare_electron_affinity_eV": 3.08}, "film": {"formula": "BN", "space_group": "F-43m", "lattice_lengths_A": [3.611, 3.611, 3.611], "face": "(100)", "cells_in_the_ending": 2, "outer_planes_before_relaxing": "B, N₂ at 0.9 Å, B₂ at 1.8 Å, N₂ at 2.7 Å", "on_the_relaxed_bare_face": "each element's outermost atom lies at a depth of 0.0 Å for B and 0.4 Å for N", "note": "The lattice lengths are the unstrained crystal's, and the bare levels the strained film's.", "hse06_gap_eV": 5.79, "r2scan_rvv10_gap_without_spin_orbit_coupling_eV": 4.96, "spin_orbit_coupling_included": false, "bare_ionisation_energy_eV": 6.31, "bare_electron_affinity_eV": 0.52}, "fit": "10 cells of BN(100) on 2 of Ba₂MgWO₆(100), with [02-1] along [001], in 65.2 Å² and 260 atoms; the film is strained by +0.0% and +0.0% in the plane and +0.0% along its normal", "values": {"valence_offset_eV": 2.05, "conduction_offset_eV": 3.55, "work_of_separation_J_per_m2": 2.38, "shortest_distance_across_A": 1.36, "interface_dipole_eV": 1.0, "alignment": "staggered (type II), with the lower conduction edge in Ba₂MgWO₆ and the higher valence edge in BN"}, "standard_errors": {}, "definitions": {"valence_offset_eV": "The film's valence edge less the substrate's.", "conduction_offset_eV": "The film's conduction edge less the substrate's.", "work_of_separation_J_per_m2": "The energy to part the interface into two relaxed slabs, with the film still strained.", "shortest_distance_across_A": "The shortest distance between an atom of the substrate and one of the film.", "interface_dipole_eV": "How far joining raises the film's levels against the substrate's, from where a common vacuum level puts them."}, "search": ["the learned potential PET-MAD, with D3's dispersion, relaxed 64 placings of 6 pairs of endings, and has a work of separation of 2.71 J/m² for this one", "Ba₂MgWO₆ ends, before relaxing and in one cell of its face, in MgWO₄, Ba₂O₂ at 2.0 Å", "BN(100) is made neutral by a partly filled outer plane, and ends, before relaxing and in 2 cells of its face, in B, N₂ at 0.9 Å, B₂ at 1.8 Å, N₂ at 2.7 Å"], "other_endings": ["in the same DFT with Ba₂MgWO₆ ending in Ba₂O₂, MgWO₄ at 2.1 Å, which ranks 1.11 J/m² behind: valence offset +1.01 eV, conduction offset +2.51 eV, dipole +2.23 eV and work of separation 1.27 J/m², with a bare ionisation energy of 5.09 eV for Ba₂MgWO₆ and B–O nearest across (its joined cell's furthest atom, of O, moved 0.81 Å; less sure, for the start of a reaction or of mixing)"], "bonding": "shortest distance across 1.36 Å (B–O, the film's atom first); contacts within 1.17 times their covalent radii and 0.7 Å of both atoms' shortest: B–O 7.7 per nm² at 1.36–1.46 Å, N–Mg 6.1 per nm² at 2.01–2.10 Å, N–W 4.6 per nm² at 2.09–2.63 Å", "structure": {"cell_A": [[5.71, 5.71, 0.0], [-5.71, 5.71, 0.0], [0.0, 0.0, 48.0]], "symbols": "O Ba Ba O Mg W O O O O O Ba Ba O Mg W O O O O O Ba Ba O Mg W O O O O O Ba Ba O Mg W O O O O O Ba Ba O Mg W O O O O O Ba Ba O Mg W O O O O O Ba Ba O Mg W O O O O O Ba Ba O Mg W O O O O O Ba Ba O Mg W O O O O O Ba Ba O Mg W O O O O B N N B B N N B B N N B B N N B B N N B B N N B B N N B B N N B B N N B B N N B B N N B B N N B B N N B B N N B B N N B B N N B B N N B B N N B B N N B B N N B B N N B B N N B B N N B B N N B B N N B B N N B B N N B B N N B B N N B B N N B B N N B B N N B B N N B B N N B B N N B B N N B B N N B B N N B B N N B B N N B", "substrate_atoms": 100, "positions_from_the_learned_potential_A": [[5.7, 5.71, 7.18], [0.0, 8.56, 7.36], [-2.85, 5.71, 7.36], [-2.85, 8.56, 7.39], [5.71, 5.71, 9.22], [2.86, 2.86, 9.32], [-1.5, 7.2, 9.32], [1.5, 4.21, 9.32], [-1.49, 9.92, 9.32], [-4.21, 7.2, 9.32], [-2.85, 8.57, 11.25], [-2.85, 5.71, 11.35], [0.0, 2.86, 11.35], [0.0, 11.42, 11.44], [-2.86, 8.57, 13.36], [-5.71, 5.71, 13.36], [1.36, 4.35, 13.36], [-1.36, 7.08, 13.36], [-4.35, 7.08, 13.36], [-1.36, 10.06, 13.36], [-5.71, 5.71, 15.29], [0.0, 2.86, 15.38], [-2.86, 5.71, 15.38], [2.86, 2.86, 15.47], [0.0, 0.0, 17.4], [2.86, 2.86, 17.4], [-1.49, 7.2, 17.4], [1.49, 4.22, 17.4], [4.22, 4.22, 17.4], [1.49, 1.49, 17.4], [2.86, 2.86, 19.33], [-2.86, 5.71, 19.42], [0.0, 2.86, 19.42], [0.0, 0.0, 19.51], [-2.84, 8.55, 21.37], [-5.68, 5.73, 21.46], [1.37, 4.33, 21.5], [-1.38, 7.07, 21.44], [1.37, 1.39, 21.51], [-1.35, 10.06, 21.47], [0.01, 0.02, 23.37], [-0.15, 2.9, 23.46], [-2.85, 5.63, 23.73], [-2.49, 8.55, 23.74], [-0.21, 0.77, 26.34], [3.11, 3.14, 25.55], [-0.98, 7.86, 25.92], [1.44, 3.88, 25.3], [3.69, 4.88, 25.99], [-3.69, 7.19, 25.9], [-0.01, 5.71, 7.18], [0.0, 2.85, 7.36], [2.87, 5.71, 7.36], [2.86, 8.56, 7.39], [-0.0, 5.71, 9.22], [-2.85, 2.86, 9.32], [4.21, 7.2, 9.32], [1.5, 9.92, 9.32], [-1.49, 4.21, 9.32], [1.5, 7.2, 9.32], [-2.85, 2.86, 11.25], [2.86, 5.71, 11.35], [0.0, 8.57, 11.35], [0.0, 5.71, 11.44], [-2.86, 2.86, 13.36], [0.0, 5.71, 13.36], [1.36, 10.06, 13.36], [4.35, 7.08, 13.36], [1.36, 7.08, 13.36], [-1.36, 4.35, 13.36], [0.0, 5.71, 15.29], [-0.0, 8.57, 15.38], [2.86, 5.71, 15.38], [2.86, 8.57, 15.47], [0.0, 5.71, 17.4], [2.86, 8.57, 17.4], [-1.49, 1.49, 17.4], [1.49, 9.93, 17.4], [-1.49, 4.22, 17.4], [1.49, 7.2, 17.4], [2.86, 8.57, 19.33], [2.86, 5.71, 19.42], [0.0, 8.57, 19.42], [0.0, 5.71, 19.51], [2.84, 8.58, 21.33], [-0.04, 5.69, 21.44], [-4.32, 4.36, 21.47], [4.33, 7.09, 21.48], [1.37, 7.07, 21.48], [-1.4, 4.31, 21.46], [-0.09, 5.69, 23.32], [0.08, 8.53, 23.35], [2.86, 5.74, 23.33], [2.61, 8.71, 23.88], [0.43, 5.16, 26.28], [2.47, 8.2, 25.73], [-1.6, 1.68, 25.4], [1.19, 9.68, 25.87], [-1.61, 4.25, 25.8], [1.48, 6.77, 25.35], [-1.52, 9.21, 40.82], [0.19, 5.78, 40.44], [-0.95, 8.08, 40.44], [1.33, 6.36, 39.53], [0.19, 8.64, 39.53], [0.75, 7.49, 38.62], [-1.51, 6.36, 38.62], [-1.52, 9.21, 37.72], [-0.38, 6.93, 37.72], [0.19, 5.78, 36.83], [-0.95, 8.07, 36.83], [1.34, 6.36, 35.92], [0.19, 8.64, 35.92], [0.76, 7.5, 35.02], [-1.52, 6.36, 35.02], [-1.52, 9.21, 34.12], [-0.38, 6.93, 34.12], [0.19, 5.78, 33.22], [-0.95, 8.07, 33.22], [-2.09, 7.5, 32.31], [0.19, 8.64, 32.31], [0.76, 7.5, 31.41], [-1.52, 6.36, 31.41], [-1.53, 9.21, 30.51], [-0.37, 6.94, 30.5], [0.22, 5.8, 29.61], [-0.96, 8.09, 29.61], [-2.08, 7.47, 28.68], [0.21, 8.65, 28.69], [0.77, 7.53, 27.73], [-1.42, 6.41, 27.83], [-0.52, 7.24, 27.11], [1.9, 8.07, 40.82], [3.62, 4.63, 40.44], [2.47, 6.93, 40.44], [4.76, 5.21, 39.53], [3.62, 7.5, 39.53], [4.18, 6.35, 38.62], [1.92, 5.22, 38.62], [1.91, 8.07, 37.72], [3.05, 5.79, 37.72], [3.62, 4.64, 36.83], [2.48, 6.93, 36.83], [4.76, 5.21, 35.92], [3.62, 7.5, 35.92], [4.19, 6.36, 35.02], [1.91, 5.21, 35.02], [1.91, 8.07, 34.12], [3.05, 5.78, 34.12], [3.62, 4.64, 33.22], [2.48, 6.93, 33.22], [1.34, 6.36, 32.31], [3.62, 7.5, 32.31], [4.19, 6.36, 31.41], [1.91, 5.21, 31.41], [1.91, 8.07, 30.51], [3.05, 5.78, 30.49], [3.6, 4.61, 29.61], [2.48, 6.95, 29.59], [1.36, 6.39, 28.65], [3.64, 7.48, 28.66], [4.16, 6.3, 27.86], [1.94, 5.25, 27.77], [3.19, 5.56, 27.16], [-2.66, 5.79, 40.82], [-0.95, 2.35, 40.44], [-2.1, 4.65, 40.44], [0.19, 2.93, 39.53], [-0.95, 5.21, 39.53], [-0.39, 4.07, 38.62], [-2.65, 2.94, 38.62], [-2.66, 5.78, 37.72], [-1.52, 3.5, 37.72], [-0.95, 2.36, 36.83], [-2.09, 4.64, 36.83], [0.19, 2.93, 35.92], [-0.95, 5.21, 35.92], [-0.38, 4.07, 35.02], [-2.66, 2.93, 35.02], [-2.66, 5.78, 34.12], [-1.52, 3.5, 34.12], [-0.95, 2.36, 33.22], [-2.09, 4.64, 33.22], [-3.23, 4.07, 32.31], [-0.95, 5.21, 32.31], [-0.38, 4.07, 31.41], [-2.66, 2.93, 31.41], [-2.66, 5.79, 30.52], [-1.52, 3.5, 30.5], [-0.97, 2.35, 29.62], [-2.09, 4.66, 29.62], [-3.22, 4.11, 28.69], [-0.93, 5.26, 28.71], [-0.37, 4.09, 27.88], [-2.56, 2.96, 27.68], [-1.49, 3.78, 27.06], [0.76, 4.64, 40.82], [-3.23, 6.92, 40.44], [1.33, 3.51, 40.44], [-2.09, 7.5, 39.53], [2.48, 4.07, 39.53], [-2.67, 8.63, 38.62], [0.78, 1.79, 38.62], [0.76, 4.64, 37.72], [1.91, 2.36, 37.72], [-3.23, 6.93, 36.83], [1.34, 3.5, 36.83], [-2.09, 7.5, 35.92], [2.48, 4.07, 35.92], [-2.66, 8.64, 35.02], [0.76, 1.79, 35.02], [0.76, 4.64, 34.12], [1.91, 2.36, 34.12], [-3.23, 6.93, 33.22], [1.34, 3.5, 33.22], [0.19, 2.93, 32.31], [2.48, 4.07, 32.31], [-2.66, 8.64, 31.41], [0.76, 1.79, 31.41], [0.77, 4.66, 30.51], [1.91, 2.36, 30.51], [-3.23, 6.92, 29.62], [1.33, 3.51, 29.62], [0.18, 2.94, 28.72], [2.43, 4.06, 28.67], [-2.8, 8.59, 27.73], [0.7, 1.76, 27.88], [1.85, 2.03, 27.18], [-0.38, 1.22, 40.82], [1.34, 9.2, 40.44], [-5.52, 5.79, 40.44], [-3.23, 4.07, 39.53], [-4.38, 6.36, 39.53], [-3.82, 5.21, 38.62], [-0.37, 9.79, 38.62], [-0.38, 1.22, 37.72], [0.76, 10.35, 37.72], [1.34, 9.21, 36.83], [-5.52, 5.78, 36.83], [-3.23, 4.07, 35.92], [-4.38, 6.36, 35.92], [-3.8, 5.21, 35.02], [-0.38, 9.78, 35.02], [-0.38, 1.22, 34.12], [0.76, 10.35, 34.12], [1.34, 9.21, 33.22], [-5.52, 5.78, 33.22], [4.76, 5.21, 32.31], [-4.38, 6.36, 32.31], [-3.8, 5.21, 31.41], [-0.38, 9.78, 31.41], [-0.39, 1.21, 30.53], [0.77, 10.34, 30.52], [1.37, 9.19, 29.61], [-5.53, 5.78, 29.67], [4.78, 5.18, 28.74], [-4.4, 6.31, 28.76], [-3.86, 5.21, 27.88], [-0.32, 9.82, 27.86], [0.89, 10.15, 27.17]], "relaxed_positions_A": [[5.7, 5.71, 7.18], [0.0, 8.56, 7.36], [-2.85, 5.71, 7.36], [-2.85, 8.56, 7.39], [5.71, 5.71, 9.22], [2.86, 2.86, 9.32], [-1.5, 7.2, 9.32], [1.5, 4.21, 9.32], [-1.49, 9.92, 9.32], [-4.21, 7.2, 9.32], [-2.85, 8.57, 11.25], [-2.85, 5.71, 11.35], [0.0, 2.86, 11.35], [0.0, 11.42, 11.44], [-2.86, 8.57, 13.36], [-5.71, 5.71, 13.36], [1.36, 4.35, 13.36], [-1.36, 7.08, 13.36], [-4.35, 7.08, 13.36], [-1.36, 10.06, 13.36], [-5.71, 5.71, 15.29], [0.0, 2.86, 15.38], [-2.86, 5.71, 15.38], [2.86, 2.86, 15.47], [0.0, 0.0, 17.4], [2.86, 2.86, 17.4], [-1.49, 7.2, 17.4], [1.49, 4.22, 17.4], [4.22, 4.22, 17.4], [1.49, 1.49, 17.4], [2.86, 2.86, 19.33], [-2.86, 5.71, 19.42], [0.0, 2.86, 19.42], [0.0, 0.0, 19.51], [-2.84, 8.55, 21.41], [-5.67, 5.72, 21.48], [1.36, 4.33, 21.49], [-1.38, 7.07, 21.4], [1.37, 1.39, 21.49], [-1.35, 10.06, 21.46], [0.02, 0.02, 23.37], [-0.21, 2.89, 23.49], [-2.85, 5.62, 23.82], [-2.46, 8.55, 23.74], [-0.2, 0.81, 26.35], [3.09, 3.15, 25.54], [-0.97, 7.85, 25.86], [1.45, 3.91, 25.21], [3.71, 4.86, 25.98], [-3.7, 7.23, 25.87], [-0.01, 5.71, 7.18], [0.0, 2.85, 7.36], [2.87, 5.71, 7.36], [2.86, 8.56, 7.39], [-0.0, 5.71, 9.22], [-2.85, 2.86, 9.32], [4.21, 7.2, 9.32], [1.5, 9.92, 9.32], [-1.49, 4.21, 9.32], [1.5, 7.2, 9.32], [-2.85, 2.86, 11.25], [2.86, 5.71, 11.35], [0.0, 8.57, 11.35], [0.0, 5.71, 11.44], [-2.86, 2.86, 13.36], [0.0, 5.71, 13.36], [1.36, 10.06, 13.36], [4.35, 7.08, 13.36], [1.36, 7.08, 13.36], [-1.36, 4.35, 13.36], [0.0, 5.71, 15.29], [0.0, 8.57, 15.38], [2.86, 5.71, 15.38], [2.86, 8.57, 15.47], [0.0, 5.71, 17.4], [2.86, 8.57, 17.4], [-1.49, 1.49, 17.4], [1.49, 9.93, 17.4], [-1.49, 4.22, 17.4], [1.49, 7.2, 17.4], [2.86, 8.57, 19.33], [2.86, 5.71, 19.42], [0.0, 8.57, 19.42], [0.0, 5.71, 19.51], [2.83, 8.58, 21.36], [-0.05, 5.69, 21.46], [-4.32, 4.36, 21.44], [4.33, 7.09, 21.47], [1.37, 7.07, 21.46], [-1.4, 4.31, 21.43], [-0.12, 5.69, 23.31], [0.09, 8.52, 23.38], [2.86, 5.75, 23.35], [2.62, 8.72, 23.87], [0.49, 5.17, 26.29], [2.47, 8.2, 25.76], [-1.63, 1.64, 25.39], [1.23, 9.71, 25.84], [-1.58, 4.22, 25.77], [1.47, 6.77, 25.3], [-1.49, 9.23, 40.81], [0.23, 5.8, 40.43], [-0.92, 8.1, 40.43], [1.37, 6.38, 39.52], [0.23, 8.66, 39.52], [0.78, 7.51, 38.62], [-1.48, 6.38, 38.62], [-1.49, 9.23, 37.71], [-0.34, 6.95, 37.71], [0.23, 5.81, 36.82], [-0.92, 8.09, 36.82], [1.37, 6.38, 35.92], [0.23, 8.66, 35.92], [0.8, 7.52, 35.01], [-1.49, 6.38, 35.01], [-1.49, 9.23, 34.11], [-0.34, 6.95, 34.11], [0.23, 5.81, 33.21], [-0.92, 8.09, 33.21], [-2.06, 7.52, 32.3], [0.23, 8.66, 32.3], [0.8, 7.52, 31.4], [-1.49, 6.38, 31.4], [-1.5, 9.23, 30.5], [-0.34, 6.95, 30.49], [0.25, 5.82, 29.6], [-0.92, 8.11, 29.59], [-2.05, 7.48, 28.68], [0.23, 8.68, 28.68], [0.81, 7.54, 27.68], [-1.39, 6.44, 27.8], [-0.51, 7.3, 27.09], [1.94, 8.09, 40.81], [3.65, 4.66, 40.43], [2.51, 6.96, 40.43], [4.79, 5.24, 39.52], [3.65, 7.52, 39.52], [4.21, 6.37, 38.62], [1.95, 5.24, 38.62], [1.94, 8.09, 37.71], [3.08, 5.81, 37.71], [3.65, 4.66, 36.82], [2.51, 6.95, 36.82], [4.8, 5.24, 35.92], [3.65, 7.52, 35.92], [4.22, 6.38, 35.01], [1.94, 5.24, 35.01], [1.94, 8.09, 34.11], [3.08, 5.81, 34.11], [3.65, 4.66, 33.21], [2.51, 6.95, 33.21], [1.37, 6.38, 32.3], [3.65, 7.52, 32.3], [4.22, 6.38, 31.4], [1.94, 5.24, 31.4], [1.95, 8.09, 30.5], [3.08, 5.8, 30.48], [3.64, 4.63, 29.59], [2.51, 6.97, 29.57], [1.39, 6.4, 28.64], [3.68, 7.5, 28.68], [4.19, 6.33, 27.85], [1.99, 5.26, 27.76], [3.24, 5.55, 27.17], [-2.63, 5.81, 40.81], [-0.91, 2.37, 40.43], [-2.06, 4.67, 40.43], [0.23, 2.95, 39.52], [-0.92, 5.24, 39.52], [-0.36, 4.09, 38.62], [-2.62, 2.96, 38.62], [-2.63, 5.81, 37.71], [-1.49, 3.52, 37.71], [-0.92, 2.38, 36.82], [-2.06, 4.66, 36.82], [0.23, 2.95, 35.92], [-0.92, 5.24, 35.92], [-0.34, 4.09, 35.01], [-2.63, 2.95, 35.01], [-2.63, 5.81, 34.11], [-1.49, 3.52, 34.11], [-0.92, 2.38, 33.21], [-2.06, 4.66, 33.21], [-3.2, 4.09, 32.3], [-0.92, 5.24, 32.3], [-0.34, 4.09, 31.4], [-2.63, 2.95, 31.4], [-2.63, 5.81, 30.51], [-1.49, 3.52, 30.5], [-0.93, 2.38, 29.61], [-2.06, 4.68, 29.59], [-3.2, 4.14, 28.69], [-0.88, 5.28, 28.7], [-0.34, 4.11, 27.84], [-2.53, 2.98, 27.66], [-1.46, 3.79, 27.05], [0.8, 4.66, 40.81], [-3.2, 6.94, 40.43], [1.36, 3.53, 40.43], [-2.06, 7.52, 39.52], [2.51, 4.09, 39.52], [-2.64, 8.66, 38.62], [0.81, 1.82, 38.62], [0.8, 4.66, 37.71], [1.94, 2.38, 37.71], [-3.2, 6.95, 36.82], [1.37, 3.52, 36.82], [-2.06, 7.52, 35.92], [2.51, 4.09, 35.92], [-2.63, 8.66, 35.01], [0.8, 1.81, 35.01], [0.8, 4.66, 34.11], [1.94, 2.38, 34.11], [-3.2, 6.95, 33.21], [1.37, 3.52, 33.21], [0.23, 2.95, 32.3], [2.51, 4.09, 32.3], [-2.63, 8.66, 31.4], [0.8, 1.81, 31.4], [0.8, 4.68, 30.5], [1.94, 2.38, 30.5], [-3.19, 6.94, 29.6], [1.36, 3.53, 29.6], [0.2, 2.96, 28.71], [2.46, 4.08, 28.66], [-2.77, 8.6, 27.68], [0.73, 1.78, 27.89], [1.89, 2.02, 27.2], [-0.35, 1.24, 40.81], [1.37, 9.22, 40.43], [-5.49, 5.81, 40.43], [-3.2, 4.09, 39.52], [-4.34, 6.38, 39.52], [-3.78, 5.23, 38.62], [-0.33, 9.81, 38.62], [-0.34, 1.24, 37.71], [0.8, 10.38, 37.71], [1.37, 9.23, 36.82], [-5.48, 5.81, 36.82], [-3.2, 4.09, 35.92], [-4.34, 6.38, 35.92], [-3.77, 5.24, 35.01], [-0.34, 9.8, 35.01], [-0.34, 1.24, 34.11], [0.8, 10.38, 34.11], [1.37, 9.23, 33.21], [-5.48, 5.81, 33.21], [4.8, 5.24, 32.3], [-4.34, 6.38, 32.3], [-3.77, 5.24, 31.4], [-0.34, 9.8, 31.4], [-0.35, 1.23, 30.51], [0.8, 10.37, 30.52], [1.39, 9.21, 29.6], [-5.5, 5.8, 29.65], [4.82, 5.19, 28.73], [-4.37, 6.32, 28.75], [-3.83, 5.23, 27.84], [-0.3, 9.83, 27.82], [0.92, 10.16, 27.16]], "largest_force_eV_per_A": 0.184}, "notes_on_the_results": {"warnings": ["BN's bare levels, and so the dipole, are those of its partly filled plane, and may be far from a real surface's. So may the line-up, where the crystals hardly bond.", "The joined cell has rearranged, moving an atom of Mg in Ba₂MgWO₆ by 1.2 Å, and another search could end elsewhere.", "The crystals have begun to react or mix, and the values include that. These atoms have lost at least half of their shortest bonds to their own crystal, and are bonded to the other: 2 O of Ba₂MgWO₆ (from Mg to B)."]}, "run_times": ["structure search with the learned potential PET-MAD and D3 (260 atoms): 1,522 s on 16 vCPUs (Intel Xeon).", "r²SCAN+rVV10 potentials and edges of a bulk crystal in our DFT code, 2 runs (2 to 10 atoms): 5 to 14 s each on 16 vCPUs (AMD EPYC).", "HSE06 band edges of a bulk crystal in our DFT code, 2 runs (2 to 10 atoms): 6 to 14 s each on 16 vCPUs (AMD EPYC).", "r²SCAN+rVV10 relaxation of a slab in our DFT code, 6 runs (100 to 260 atoms): 84 to 1,796 s each on 16 vCPUs (AMD EPYC).", "r²SCAN+rVV10 single point of a slab in our DFT code, 5 runs (100 to 260 atoms): 87 to 506 s each on 16 vCPUs (AMD EPYC)."]}